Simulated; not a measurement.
{"material": "Pm-3m ErMg(100) on Pmc2₁ ScAlN₂(010) [wurtzite (10-10)]", "family": "metals on semiconductors and insulators", "design": {"substrate": "ScAlN2", "film": "ErMg", "fit": 1}, "method": "One abrupt interface between two stoichiometric slabs in vacuum, at 0 K, with the film strained to the substrate. Indices are on the axes of each space group's standard setting. Each crystal was relaxed beforehand in r²SCAN+rVV10 in VASP. The learned potential PET-MAD ranked its faces and endings, and with D3 chose the arrangement, and but for magnetic metals and some other magnets set the film's thinning and inner displacements and each slab's far face, which DFT holds as they are. r²SCAN+rVV10 in our DFT code (PAW, 480 eV, dipole correction) relaxed up to 6 Å on each side of the interface, and the same atoms of each slab alone, for up to three pairs of endings. The values are those of the pair with the highest work of separation less the cost of its two cuts, which is the potential's less what the bare slabs gain in DFT. Band edges are those of the unstrained bulk crystals in HSE06, plus any spin–orbit shift from r²SCAN in VASP, lined up by the atoms' potentials in each slab's middle, and followed to the interface along any field there.", "check_against_measurements": {"summary": "The barriers were compared with published measurements on 249 pairs, whatever face was measured and with a pair's two barriers related by its measured gap, and were 0.45 eV off for electrons and 0.53 for holes (root mean square), with the largest misses on wide gaps. Their differences between two substrates under one metal beat predicting none, though for electrons only narrowly without the gaps of over 5 eV, but those between two metals on one substrate didn't: they were 0.44 eV off against 0.38, though 70% of those measured at 0.2 eV or more had the right sign. The works were compared with those of 62 pairs, mostly from liquid drops on ceramics or glass and then raised by 28% (the median by which the solid metals' calculated surface energies exceed their liquids' measured surface tensions), and were 0.76 J/m² too high on average, most of all on nitrides, SiC and diamond, and their differences were worse than predicting none (1.04 against 0.54 J/m²). The dipole is unchecked. Where two metals' barriers were calculated to differ by 0.65 eV or more, the measured difference was typically a third of that, so a ranking of metals is the calculation's, and may not hold in real contacts. The 25 electron barriers that were calculated at 0.6 eV or less, with 1.5 eV or more for holes, were 0.5 eV too low on average. About a fifth of the library was added after this comparison: most of its magnets, ordered alloys and semimetals, every crystal of over 24 atoms, and those with Pr, Nd or a noble gas. Eleven electron barriers with those metals, seven of them Cr's, were then 0.77 eV off, or 0.43 without Cr on BN, which was 2.2 eV too low. Three more were stopped unfinished.", "properties": {"electron barrier": {"bar": "missed, with an error in a change of substrate of 0.63 eV, against a bar of 0.40 and 1.31 for predicting no change", "least_change_taken_as_resolved": "0.65 eV"}, "hole barrier": {"bar": "missed, with an error in a change of substrate of 0.80 eV, against a bar of 0.40 and 1.71 for predicting no change", "least_change_taken_as_resolved": "0.8 eV"}}, "failed": {"a barrier's change between two metals on one substrate": "an error of 0.44 eV, against a bar of 0.40 and 0.38 for predicting no change", "work of separation": "an error in a change of 1.04 J/m², against a bar of 0.45 and 0.54 for predicting no change"}}, "known_limit": "Against measurements of liquid metals on crystals with a gap, this method's works of separation did worse than predicting no change. They are those of ideal, clean faces, and can be many times the measured ones, above all on diamond, SiC and nitrides. Where our DFT code holds a lanthanide's 4f shell in the core, it uses pslibrary's PAW files with an added f projector. That projector was set by agreement with VASP, so a repeat in VASP isn't wholly independent.", "warnings": ["Under this face, ScAlN₂'s ordered cell has planes with unlike shares of Sc and Al, where a random alloy's are alike. So its bare levels and the values belong to this ordering and ending, and needn't be the alloy's.", "The 4f electrons of Er are held in the core, as for a trivalent atom, by pslibrary's PAW files with an added f projector that was set by agreement with VASP.", "ScAlN₂ is a small ordered cell, which stands for a crystal whose mixed atoms are usually disordered. Its gap and band edges may differ from a random one's by a few tenths of an eV.", "Nothing tests how far the two crystals would react in time, or whether this interface could be grown. Other faces, endings or oxygen contents can give very different values."], "substrate": {"formula": "ScAlN2", "space_group": "Pmc2_1", "lattice_lengths_A": [3.322, 5.916, 4.934], "face": "(010)", "cells_in_the_ending": 1, "outer_planes_before_relaxing": "ScN, AlN at 1.0 Å, AlN at 2.8 Å", "on_the_relaxed_bare_face": "each element's outermost atom lies at a depth of 0.0 Å for Sc, 0.0 Å for N and 0.9 Å for Al", "hse06_gap_eV": 4.21, "r2scan_rvv10_gap_without_spin_orbit_coupling_eV": 3.37, "spin_orbit_coupling_included": false, "bare_ionisation_energy_eV": 4.51, "bare_electron_affinity_eV": 0.3}, "film": {"formula": "ErMg", "space_group": "Pm-3m", "lattice_lengths_A": [3.749, 3.749, 3.749], "face": "(100)", "cells_in_the_ending": 1, "outer_planes_before_relaxing": "Er, Mg at 1.9 Å", "on_the_relaxed_bare_face": "each element's outermost atom lies at a depth of 0.0 Å for Er and 1.8 Å for Mg", "note": "The lattice lengths are the unstrained crystal's, and the bare levels the strained film's.", "bare_work_function_eV": 3.09}, "fit": "6 cells of ErMg(100) on 5 of ScAlN₂(010), with [012] along [201], in 81.9 Å² and 208 atoms; the film is strained by −0.9% and −1.9% in the plane and +1.9% along its normal", "values": {"electron_barrier_eV": 1.37, "hole_barrier_eV": 2.84, "work_of_separation_J_per_m2": 2.08, "shortest_distance_across_A": 2.23, "interface_dipole_eV": 1.42}, "standard_errors": {}, "definitions": {"electron_barrier_eV": "The substrate's conduction edge less the Fermi level.", "hole_barrier_eV": "The Fermi level less the substrate's valence edge.", "work_of_separation_J_per_m2": "The energy to part the interface into two relaxed slabs, with the film still strained.", "shortest_distance_across_A": "The shortest distance between an atom of the substrate and one of the film.", "interface_dipole_eV": "How far joining raises the film's levels against the substrate's, from where a common vacuum level puts them."}, "search": ["the learned potential PET-MAD, with D3's dispersion, relaxed 32 placings of 2 pairs of endings, and has a work of separation of 2.01 J/m² for this one", "ScAlN₂ ends, before relaxing and in one cell of its face, in ScN, AlN at 1.0 Å, AlN at 2.8 Å", "ErMg ends, before relaxing and in one cell of its face, in Er, Mg at 1.9 Å", "ScAlN₂'s indices are on its ordered cell's axes, and its (010) is the (10-10) face of its parent wurtzite", "the potential has no spin, and was given Y in place of Er"], "other_endings": ["in the same DFT with ErMg ending in Mg, Er at 1.9 Å, which ranks 0.61 J/m² behind: electron barrier 1.79 eV, hole barrier 2.42 eV, dipole +1.43 eV and work of separation 1.49 J/m², with a bare work function of 3.52 eV for ErMg and Mg–N nearest across (its joined cell's furthest atom, of Mg, moved 1.38 Å; less sure, for a rearranged joined cell)"], "bonding": "shortest distance across 2.23 Å (Er–N, the film's atom first); contacts within 1.17 times their covalent radii and 0.7 Å of both atoms' shortest: Er–N 6.1 per nm² at 2.23–2.54 Å, Er–Al 1.2 per nm² at 2.94 Å, Er–Sc 3.7 per nm² at 3.25–3.63 Å", "structure": {"cell_A": [[-6.643, 4.934, 0.0], [-3.322, -9.868, 0.0], [0.0, 0.0, 51.2]], "symbols": "Sc N Al N N Al N Sc Sc N Al N N Al N Sc Sc N Al N N Al N Sc Sc N Al N N Al N Sc Sc N Al N N Al N Sc Sc N Al N N Al N Sc Sc N Al N N Al N Sc Sc N Al N N Al N Sc Sc N Al N N Al N Sc Sc N Al N N Al N Sc Sc N Al N N Al N Sc Sc N Al N N Al N Sc Sc N Al N N Al N Sc Sc N Al N N Al N Sc Sc N Al N N Al N Sc Sc N Al N N Al N Sc Sc N Al N N Al N Sc Sc N Al N N Al N Sc Sc N Al N N Al N Sc Sc N Al N N Al N Sc Mg Er Mg Er Mg Er Mg Er Mg Er Mg Er Mg Er Mg Er Mg Er Mg Er Mg Er Mg Er Mg Er Mg Er Mg Er Mg Er Mg Er Mg Er Mg Er Mg Er Mg Er Mg Er Mg Er Mg Er", "substrate_atoms": 160, "positions_from_the_learned_potential_A": [[-6.65, -4.96, 6.71], [-6.65, -2.07, 6.74], [-4.99, -2.5, 7.57], [-4.99, -4.42, 7.72], [-4.99, -1.96, 9.39], [-4.99, -0.09, 9.51], [-6.65, -4.63, 10.41], [-6.65, -2.46, 10.46], [-6.64, -4.93, 12.53], [-6.64, -2.16, 12.58], [-4.98, -2.56, 13.5], [-4.98, -4.44, 13.62], [-4.98, -1.97, 15.28], [-4.98, -0.09, 15.39], [-6.64, -4.63, 16.32], [-6.64, -2.46, 16.37], [-6.64, -4.93, 18.45], [-6.64, -2.16, 18.49], [-4.98, -2.56, 19.42], [-4.98, -4.44, 19.54], [-4.98, -1.97, 21.19], [-4.98, -0.09, 21.31], [-6.64, -4.63, 22.24], [-6.64, -2.46, 22.29], [-6.64, -4.95, 24.31], [-6.65, -2.13, 24.4], [-4.98, -2.52, 25.28], [-4.99, -4.4, 25.39], [-4.99, -1.95, 27.08], [-4.98, -0.08, 27.26], [-6.6, -4.7, 28.2], [-6.67, -2.53, 28.06], [-6.65, -0.03, 6.71], [-6.65, 2.86, 6.74], [-4.99, 2.43, 7.57], [-4.99, 0.51, 7.72], [-4.99, 2.97, 9.39], [-8.31, -5.02, 9.51], [-6.65, 0.31, 10.41], [-6.65, 2.47, 10.46], [-6.64, 0.0, 12.53], [-6.64, 2.77, 12.58], [-4.98, 2.38, 13.5], [-4.98, 0.5, 13.62], [-4.98, 2.96, 15.28], [-8.3, -5.03, 15.39], [-6.64, 0.31, 16.32], [-6.64, 2.47, 16.37], [-6.64, 0.0, 18.45], [-6.64, 2.77, 18.49], [-4.98, 2.38, 19.42], [-4.98, 0.5, 19.54], [-4.98, 2.96, 21.19], [-8.3, -5.03, 21.31], [-6.64, 0.31, 22.24], [-6.64, 2.47, 22.29], [-6.65, 0.03, 24.35], [-6.64, 2.77, 24.42], [-4.98, 2.37, 25.33], [-4.99, 0.49, 25.49], [-4.99, 2.96, 27.13], [-8.29, -5.03, 27.16], [-6.7, 0.2, 28.25], [-6.65, 2.33, 28.19], [-3.33, -4.96, 6.71], [-3.33, -2.07, 6.74], [-1.67, -2.5, 7.57], [-1.67, -4.42, 7.72], [-1.67, -1.96, 9.39], [-1.67, -0.09, 9.51], [-3.33, -4.63, 10.41], [-3.33, -2.46, 10.46], [-3.32, -4.93, 12.53], [-3.32, -2.16, 12.58], [-1.66, -2.56, 13.5], [-1.66, -4.44, 13.62], [-1.66, -1.97, 15.28], [-1.66, -0.09, 15.39], [-3.32, -4.63, 16.32], [-3.32, -2.46, 16.37], [-3.32, -4.93, 18.45], [-3.32, -2.16, 18.49], [-1.66, -2.56, 19.42], [-1.66, -4.44, 19.54], [-1.66, -1.97, 21.19], [-1.66, -0.09, 21.31], [-3.32, -4.63, 22.24], [-3.32, -2.46, 22.29], [-3.31, -4.92, 24.32], [-3.31, -2.13, 24.42], [-1.66, -2.53, 25.33], [-1.67, -4.41, 25.47], [-1.62, -1.95, 27.14], [-1.61, -0.06, 27.29], [-3.43, -4.57, 28.19], [-3.33, -2.4, 28.14], [-3.33, -0.03, 6.71], [-6.65, -7.01, 6.74], [-4.99, -7.44, 7.57], [-1.67, 0.51, 7.72], [-4.99, -6.9, 9.39], [-4.99, -5.02, 9.51], [-3.33, 0.31, 10.41], [-6.65, -7.4, 10.46], [-3.32, 0.0, 12.53], [-6.64, -7.09, 12.58], [-4.98, -7.49, 13.5], [-1.66, 0.5, 13.62], [-4.98, -6.9, 15.28], [-4.98, -5.03, 15.39], [-3.32, 0.31, 16.32], [-6.64, -7.4, 16.37], [-3.32, 0.0, 18.45], [-6.64, -7.09, 18.49], [-4.98, -7.49, 19.42], [-1.66, 0.5, 19.54], [-4.98, -6.9, 21.19], [-4.98, -5.03, 21.31], [-3.32, 0.31, 22.24], [-6.64, -7.4, 22.29], [-3.32, 0.02, 24.36], [-6.65, -7.11, 24.42], [-4.97, -7.52, 25.29], [-1.64, 0.48, 25.49], [-4.96, -6.89, 27.04], [-4.97, -5.02, 27.1], [-3.32, 0.37, 28.23], [-6.58, -7.23, 28.17], [-6.65, 4.9, 6.71], [-3.33, -7.01, 6.74], [-8.31, -2.5, 7.57], [-8.31, -4.42, 7.72], [-8.31, -1.96, 9.39], [-8.31, -0.09, 9.51], [-3.33, -9.56, 10.41], [-3.33, -7.4, 10.46], [-3.32, -9.86, 12.53], [-3.32, -7.09, 12.58], [-8.3, -2.56, 13.5], [-8.3, -4.44, 13.62], [-8.3, -1.97, 15.28], [-8.3, -0.09, 15.39], [-3.32, -9.56, 16.32], [-3.32, -7.4, 16.37], [-3.32, -9.86, 18.45], [-3.32, -7.09, 18.49], [-8.3, -2.56, 19.42], [-8.3, -4.44, 19.54], [-8.3, -1.97, 21.19], [-8.3, -0.09, 21.31], [-3.32, -9.56, 22.24], [-3.32, -7.4, 22.29], [-6.65, 4.92, 24.34], [-3.33, -7.09, 24.4], [-8.31, -2.55, 25.27], [-8.29, -4.43, 25.42], [-8.34, -1.95, 27.05], [-1.74, -5.01, 27.22], [-3.22, -9.53, 28.22], [-3.31, -7.37, 28.15], [-1.14, 0.03, 44.49], [-8.62, -5.72, 42.47], [-1.14, 0.03, 40.49], [-8.62, -5.72, 38.55], [-1.14, 0.03, 36.64], [-8.6, -5.7, 34.7], [-1.02, -0.05, 32.83], [-8.84, -5.2, 30.19], [-2.8, -4.9, 44.49], [-6.96, -0.79, 42.47], [-2.8, -4.9, 40.49], [-6.96, -0.79, 38.55], [-2.8, -4.9, 36.64], [-6.96, -0.75, 34.57], [-2.88, -4.85, 32.78], [-7.19, -0.44, 30.43], [-4.46, -1.61, 44.49], [-1.97, -2.43, 42.47], [-4.46, -1.61, 40.49], [-1.97, -2.43, 38.55], [-4.47, -1.61, 36.64], [-1.99, -2.44, 34.7], [-4.7, -1.81, 32.46], [-1.92, -2.4, 31.22], [-6.12, 1.68, 44.49], [-3.63, 0.86, 42.47], [-6.12, 1.68, 40.49], [-3.64, 0.86, 38.55], [-6.13, 1.68, 36.64], [-3.62, 0.82, 34.55], [-5.92, 1.82, 32.51], [-3.47, 0.5, 30.49], [-6.12, -6.55, 44.49], [-3.63, -7.37, 42.47], [-6.12, -6.54, 40.49], [-3.64, -7.37, 38.55], [-6.13, -6.54, 36.64], [-3.64, -7.36, 34.71], [-6.44, -6.44, 32.48], [-3.76, -7.41, 31.38], [-7.78, -3.26, 44.49], [-5.29, -4.08, 42.47], [-7.78, -3.26, 40.49], [-5.3, -4.08, 38.55], [-7.79, -3.26, 36.64], [-5.31, -4.11, 34.67], [-7.57, -3.26, 32.53], [-4.91, -4.52, 30.08]], "relaxed_positions_A": [[-6.65, -4.96, 6.71], [-6.65, -2.07, 6.74], [-4.99, -2.5, 7.57], [-4.99, -4.42, 7.72], [-4.99, -1.96, 9.39], [-4.99, -0.09, 9.51], [-6.65, -4.63, 10.41], [-6.65, -2.46, 10.46], [-6.64, -4.93, 12.53], [-6.64, -2.16, 12.58], [-4.98, -2.56, 13.5], [-4.98, -4.44, 13.62], [-4.98, -1.97, 15.28], [-4.98, -0.09, 15.39], [-6.64, -4.63, 16.32], [-6.64, -2.46, 16.37], [-6.64, -4.93, 18.45], [-6.64, -2.16, 18.49], [-4.98, -2.56, 19.42], [-4.98, -4.44, 19.54], [-4.98, -1.97, 21.19], [-4.98, -0.09, 21.31], [-6.64, -4.63, 22.24], [-6.64, -2.46, 22.29], [-6.66, -4.95, 24.33], [-6.66, -2.13, 24.4], [-5.0, -2.53, 25.31], [-5.0, -4.41, 25.37], [-5.01, -1.96, 27.1], [-5.0, -0.08, 27.3], [-6.58, -4.69, 28.17], [-6.69, -2.54, 28.13], [-6.65, -0.03, 6.71], [-6.65, 2.86, 6.74], [-4.99, 2.43, 7.57], [-4.99, 0.51, 7.72], [-4.99, 2.97, 9.39], [-8.31, -5.02, 9.51], [-6.65, 0.31, 10.41], [-6.65, 2.47, 10.46], [-6.64, 0.0, 12.53], [-6.64, 2.77, 12.58], [-4.98, 2.38, 13.5], [-4.98, 0.5, 13.62], [-4.98, 2.96, 15.28], [-8.3, -5.03, 15.39], [-6.64, 0.31, 16.32], [-6.64, 2.47, 16.37], [-6.64, 0.0, 18.45], [-6.64, 2.77, 18.49], [-4.98, 2.38, 19.42], [-4.98, 0.5, 19.54], [-4.98, 2.96, 21.19], [-8.3, -5.03, 21.31], [-6.64, 0.31, 22.24], [-6.64, 2.47, 22.29], [-6.66, 0.02, 24.37], [-6.65, 2.76, 24.41], [-4.99, 2.36, 25.34], [-5.0, 0.48, 25.49], [-5.0, 2.94, 27.12], [-8.29, -5.04, 27.19], [-6.73, 0.23, 28.25], [-6.68, 2.36, 28.19], [-3.33, -4.96, 6.71], [-3.33, -2.07, 6.74], [-1.67, -2.5, 7.57], [-1.67, -4.42, 7.72], [-1.67, -1.96, 9.39], [-1.67, -0.09, 9.51], [-3.33, -4.63, 10.41], [-3.33, -2.46, 10.46], [-3.32, -4.93, 12.53], [-3.32, -2.16, 12.58], [-1.66, -2.56, 13.5], [-1.66, -4.44, 13.62], [-1.66, -1.97, 15.28], [-1.66, -0.09, 15.39], [-3.32, -4.63, 16.32], [-3.32, -2.46, 16.37], [-3.32, -4.93, 18.45], [-3.32, -2.16, 18.49], [-1.66, -2.56, 19.42], [-1.66, -4.44, 19.54], [-1.66, -1.97, 21.19], [-1.66, -0.09, 21.31], [-3.32, -4.63, 22.24], [-3.32, -2.46, 22.29], [-3.32, -4.93, 24.34], [-3.33, -2.14, 24.4], [-1.68, -2.54, 25.33], [-1.68, -4.43, 25.48], [-1.66, -1.95, 27.1], [-1.64, -0.07, 27.3], [-3.45, -4.55, 28.14], [-3.32, -2.36, 28.19], [-3.33, -0.03, 6.71], [-6.65, -7.01, 6.74], [-4.99, -7.44, 7.57], [-1.67, 0.51, 7.72], [-4.99, -6.9, 9.39], [-4.99, -5.02, 9.51], [-3.33, 0.31, 10.41], [-6.65, -7.4, 10.46], [-3.32, 0.0, 12.53], [-6.64, -7.09, 12.58], [-4.98, -7.49, 13.5], [-1.66, 0.5, 13.62], [-4.98, -6.9, 15.28], [-4.98, -5.03, 15.39], [-3.32, 0.31, 16.32], [-6.64, -7.4, 16.37], [-3.32, 0.0, 18.45], [-6.64, -7.09, 18.49], [-4.98, -7.49, 19.42], [-1.66, 0.5, 19.54], [-4.98, -6.9, 21.19], [-4.98, -5.03, 21.31], [-3.32, 0.31, 22.24], [-6.64, -7.4, 22.29], [-3.33, 0.01, 24.38], [-6.66, -7.11, 24.4], [-4.99, -7.52, 25.3], [-1.66, 0.47, 25.47], [-4.98, -6.91, 27.04], [-4.98, -5.03, 27.1], [-3.33, 0.38, 28.22], [-6.61, -7.22, 28.2], [-6.65, 4.9, 6.71], [-3.33, -7.01, 6.74], [-8.31, -2.5, 7.57], [-8.31, -4.42, 7.72], [-8.31, -1.96, 9.39], [-8.31, -0.09, 9.51], [-3.33, -9.56, 10.41], [-3.33, -7.4, 10.46], [-3.32, -9.86, 12.53], [-3.32, -7.09, 12.58], [-8.3, -2.56, 13.5], [-8.3, -4.44, 13.62], [-8.3, -1.97, 15.28], [-8.3, -0.09, 15.39], [-3.32, -9.56, 16.32], [-3.32, -7.4, 16.37], [-3.32, -9.86, 18.45], [-3.32, -7.09, 18.49], [-8.3, -2.56, 19.42], [-8.3, -4.44, 19.54], [-8.3, -1.97, 21.19], [-8.3, -0.09, 21.31], [-3.32, -9.56, 22.24], [-3.32, -7.4, 22.29], [-6.65, 4.92, 24.36], [-3.33, -7.09, 24.39], [-8.32, -2.55, 25.31], [-8.3, -4.44, 25.44], [-8.35, -1.97, 27.08], [-1.75, -5.02, 27.26], [-3.24, -9.55, 28.18], [-3.35, -7.41, 28.19], [-1.11, 0.04, 44.37], [-8.58, -5.71, 42.35], [-1.11, 0.04, 40.37], [-8.58, -5.71, 38.43], [-1.11, 0.04, 36.52], [-8.6, -5.69, 34.65], [-1.03, 0.02, 32.86], [-9.16, -5.19, 30.22], [-2.77, -4.89, 44.37], [-6.92, -0.78, 42.35], [-2.77, -4.89, 40.37], [-6.92, -0.78, 38.43], [-2.77, -4.89, 36.52], [-6.95, -0.73, 34.53], [-2.84, -4.84, 32.79], [-7.14, -0.36, 30.42], [-4.43, -1.6, 44.37], [-1.94, -2.42, 42.35], [-4.43, -1.6, 40.37], [-1.94, -2.42, 38.43], [-4.43, -1.6, 36.52], [-1.94, -2.42, 34.64], [-4.67, -1.72, 32.46], [-1.88, -2.42, 31.31], [-6.09, 1.69, 44.37], [-3.6, 0.87, 42.35], [-6.09, 1.69, 40.37], [-3.6, 0.87, 38.43], [-6.09, 1.69, 36.52], [-3.56, 0.82, 34.54], [-5.82, 1.78, 32.5], [-3.2, 0.47, 30.45], [-6.09, -6.53, 44.37], [-3.6, -7.36, 42.35], [-6.09, -6.53, 40.37], [-3.6, -7.36, 38.43], [-6.09, -6.53, 36.52], [-3.6, -7.35, 34.69], [-6.39, -6.45, 32.47], [-3.66, -7.31, 31.42], [-7.75, -3.25, 44.37], [-5.26, -4.07, 42.35], [-7.75, -3.24, 40.37], [-5.26, -4.07, 38.43], [-7.75, -3.24, 36.52], [-5.26, -4.1, 34.61], [-7.53, -3.27, 32.5], [-4.81, -4.59, 29.99]], "largest_force_eV_per_A": 0.074}, "run_times": ["structure search with the learned potential PET-MAD and D3 (208 atoms): 602 s on 16 vCPUs (AMD EPYC).", "r²SCAN+rVV10 potentials and edges of a bulk crystal in our DFT code (8 atoms): 4 s on 16 vCPUs (AMD EPYC).", "HSE06 band edges of a bulk crystal in our DFT code (8 atoms): 5 s on 16 vCPUs (AMD EPYC).", "r²SCAN+rVV10 relaxation of a slab in our DFT code, 5 runs (48 to 208 atoms): 42 to 687 s each on 16 vCPUs (AMD EPYC, Intel Xeon).", "r²SCAN+rVV10 single point of a slab in our DFT code, 5 runs (48 to 208 atoms): 21 to 796 s each on 16 vCPUs (AMD EPYC)."]}